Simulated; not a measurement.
{"series": "Adsorption of the compounds MH4 on Ru(0001), with a full layer of H in fcc hollows", "what_changes": "the central atom M", "about": "These values are gathered from the members' own records, and the series may have further members that aren't given here. A pair of members is compared in the methods that have both. The methods disagree on it if two put it in opposite orders, each by more than any stated margin, and it's otherwise too close to tell if one is within that margin. Signs are counted likewise. A percentage is null where the mean size is within the margin. Agreement between methods doesn't show that they're right.", "quantities": [{"quantity": "adsorption energy, in eV", "methods_and_checks": ["Plane-wave PAW DFT, with one adsorbate in a periodic slab's cell. A learned potential proposed the poses, r²SCAN+rVV10 relaxed the best, and the other functionals took its lowest structure, which they relaxed again on metals and left as it was elsewhere, so another form may be lower in them. Each value is for the lowest structure found in which the adsorbate stays whole, counted from the clean slab and the free adsorbate, and is negative for binding. A member that reacted in every start, or in effect in its lowest structure, is missing. Reactions weren't searched for and no barrier was calculated, so a member with no remark on a lower product may be only metastable too. Members can also differ in their cell, as each one's coverage shows, and unlike surfaces in their slab's thickness and in how fully they're ended."], "members": [{"member": "CH4", "note": "1.0 per nm²; no bond to the surface; its class is unchecked against measurements", "r²SCAN+rVV10": -0.15, "rev-vdW-DF2": -0.12, "vdW-DF2": -0.13}, {"member": "SiH4", "note": "1.0 per nm²; no bond to the surface; its class is unchecked against measurements", "r²SCAN+rVV10": -0.22, "rev-vdW-DF2": -0.19, "vdW-DF2": -0.19}, {"member": "GeH4", "note": "1.0 per nm²; no bond to the surface; its class is unchecked against measurements", "r²SCAN+rVV10": -0.23, "rev-vdW-DF2": -0.2, "vdW-DF2": -0.2}], "agreement": {"margin": 0.05, "all methods": {"on_each_member's_sign": {"agree": 3, "disagree": 0}, "on_each_pair's_order": {"agree": 2, "disagree": 0, "too_close_to_tell": 1}}, "rev-vdW-DF2 against r²SCAN+rVV10": {"on_each_member's_sign": {"agree": 3, "disagree": 0}, "on_each_pair's_order": {"agree": 2, "disagree": 0, "too_close_to_tell": 1}, "mean_difference": 0.03, "mean_absolute_difference_as_percent_of_the_mean_size": 15.0, "mean_absolute_difference_in_changes_between_members_as_percent_of_their_mean_size": 0.0}, "vdW-DF2 against r²SCAN+rVV10": {"on_each_member's_sign": {"agree": 3, "disagree": 0}, "on_each_pair's_order": {"agree": 2, "disagree": 0, "too_close_to_tell": 1}, "mean_difference": 0.0267, "mean_absolute_difference_as_percent_of_the_mean_size": 13.3, "mean_absolute_difference_in_changes_between_members_as_percent_of_their_mean_size": 12.5}}}]}